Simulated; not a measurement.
{"property": "nucleation of a metal on a surface: a small cluster, flat against heaped", "metal": "Rh", "atoms": 2, "substrate": "monolayer 1T-PtSe₂", "series": ["Rh clusters on monolayer 1T-PtSe₂, by the number of atoms", "Clusters of 2 atoms on monolayer 1T-PtSe₂, by the metal", "Clusters of 2 Rh atoms, by the substrate"], "slab": "It's one free-standing layer. Its cell has 48 atoms.", "method": "Plane-wave PAW DFT, with a dipole correction, a 2×2 k-mesh and 0.03 eV of Gaussian smearing, from which the energies are extrapolated to none. r²SCAN+rVV10 (cutoff 570 eV) chose the structures. PBEsol (420 eV) and rev-vdW-DF2 (420 eV) relaxed those again wherever they give a value, with no wider search. Each of these has its own lattice constant. HSE06+D3(BJ) (420 eV) gives single points on r²SCAN+rVV10's structures. In the DFT code each final energy had a search for lower electronic states with collinear spins, which doesn't try every magnetic order. There is no spin–orbit, zero-point or thermal term, and no vibrations were calculated. The free atom is in each method's lowest state, which needn't be the real atom's.", "search": "The learned potentials PET-MAD-S v1.6.0 and PET-OMat-S v1.0.0 (with D3) and a third one relaxed 350 random, grown and altered starts, and any that split or came within 4.3 Å of its periodic image was dropped. r²SCAN+rVV10 at 450 eV on a 1×1 k-mesh shifted off Γ began to relax 14 of their low structures, and went on with 5, of which 5 had the full settings. A potential also chose some of the relaxations' steps, but every structure here ends on DFT's own forces (at most 0.06 eV/Å, or 0.08 in the other relaxed methods). The lone adatom was relaxed from a structure that another search had found.", "definitions": "A cluster is heaped if an atom sits on top of others, or stands over 1.2 Å above one and clearly further from the slab, so an upright one counts. Any other is called flat, and can be tilted, puckered or even three-dimensional. Either may be a saddle. One under which a bond of the slab has parted counts apart, as reacted. Reactions, alloying and defects weren't searched for. But for their difference, the energies are of the lower of flat and heaped, and a positive binding is a gain.", "known_errors": "This method missed our own marks against measurements. In r²SCAN+rVV10, dimers' binding on metals had a median error of 47% (0.09 eV; always guessing the measured median gives 34%), too strong in 6 of 14, with the right sign in 10 of 11 changes over 0.1 eV. Lone atoms' binding, nearly all on metals, had a median error of 26% (0.53 eV; always guessing the measured median gives 15%), too strong in 21 of 26, with the right sign in 48 of 62 changes over 0.1 eV. Whether the flat cluster of six is the lower gave the observed wetting in 50 of 59 pairs, and wrongly said 'wets' in 9 and 'does not wet' in 0, while guessing that metals alone are wetted gets 50. No nitride, silica or passivated face was among these. A search of twice the effort from another seed, on 25 random pairs of this sort, ended over 0.1 eV lower for 8 of 129 structures and as much higher for 1 (by at most 1.2 eV, or 11% of that one's binding against free atoms). It found 6 forms that the first hadn't, and missed 3. With a denser mesh (and a metal one layer thicker) or a wider sheet, the binding per atom of 12 clusters of four against free atoms moved by at most 0.09 eV (2%). Heaped less flat moved by at most 0.11 eV (10% of its mean size), but for one case whose new search missed the lowest heap, by 2.0 eV.", "doubts": ["Some of these results are doubtful; see the notes after them."], "energies_eV": {"heaped less flat, for the whole cluster (positive if flat is lower)": {"r²SCAN+rVV10": 1.39, "HSE06+D3(BJ)": 1.36}, "binding per atom, against lone adatoms": {"r²SCAN+rVV10": 0.16, "HSE06+D3(BJ)": 0.27}, "binding of the last atom, against a lone adatom": {"r²SCAN+rVV10": 0.32, "HSE06+D3(BJ)": 0.54}, "energy per atom over the bulk metal": {"r²SCAN+rVV10": 2.62}, "binding per atom, against free atoms": {"r²SCAN+rVV10": 3.17, "HSE06+D3(BJ)": 2.78}}, "agreement_on_the_sign": {"heaped less flat, for the whole cluster (positive if flat is lower)": "all 2 methods agree", "binding per atom, against lone adatoms": "all 2 methods agree"}, "changes_of_form": ["In PBEsol the flat cluster reacted with the surface.", "In rev-vdW-DF2 the flat cluster reacted with the surface."], "reacted_over_the_lowest_intact_in_r²SCAN+rVV10_eV": -1.56, "structures_in_r²SCAN+rVV10": {"surface_cell_ang": [[14.74, 0.0], [7.37, 12.76]], "flat": {"shape": "a line", "raised_atoms": 0, "distances_between_neighbours_ang": [2.91], "each_atom's_nearest_in_the_slab_ang": ["Se 2.33, Se 2.42, Se 2.66", "Se 2.33, Se 2.42, Se 2.67"], "heights_over_the_clean_slab's_highest_atom_but_H_ang": [1.24, 1.25], "largest_move_of_a_slab_atom_but_H_ang": 0.22, "bader_charge_e": 0.25, "atoms'_Hirshfeld_moments_muB": [0.8, 0.8], "moment_of_the_cell_muB": 2.0, "highest_filled_and_lowest_empty_level_on_the_mesh_from_the_vacuum_eV": [-5.0, -4.64], "binding_within_the_cluster_lifted_off_and_frozen_eV": 1.55, "binding_of_that_frozen_cluster_to_the_slab_eV": 4.79, "distance_to_its_periodic_image_ang": 11.8, "atoms_from_its_middle_ang": ["Rh 0.73 1.26 0.00", "Rh -0.73 -1.26 0.00"], "nearest_slab_atoms_ang": ["Se 0.99 -0.57 -1.42", "Se -0.87 2.59 -1.24", "Se -2.68 -0.54 -1.24", "Se 2.70 2.55 -1.24", "Se -0.86 -3.62 -1.24", "Pt 0.98 1.57 -2.79", "Pt -0.87 -1.63 -2.79"]}, "heaped": {"shape": "a line", "raised_atoms": 1, "distances_between_neighbours_ang": [2.3], "each_atom's_nearest_in_the_slab_ang": ["Se 4.16", "Se 2.47, Se 2.47, Se 2.47, Pt 2.77"], "heights_over_the_clean_slab's_highest_atom_but_H_ang": [3.62, 1.32], "largest_move_of_a_slab_atom_but_H_ang": 0.12, "bader_charge_e": 0.17, "atoms'_Hirshfeld_moments_muB": [2.3, 0.9], "moment_of_the_cell_muB": 4.0, "highest_filled_and_lowest_empty_level_on_the_mesh_from_the_vacuum_eV": [-4.67, -4.51], "binding_within_the_cluster_lifted_off_and_frozen_eV": 2.42, "binding_of_that_frozen_cluster_to_the_slab_eV": 2.53, "distance_to_its_periodic_image_ang": 14.7, "atoms_from_its_middle_ang": ["Rh 0.01 0.00 1.15", "Rh -0.01 0.00 -1.15"], "nearest_slab_atoms_ang": ["Se 1.81 1.06 -2.45", "Se -0.01 -2.09 -2.45", "Se -1.83 1.06 -2.45", "Pt -0.01 0.01 -3.92"]}, "reacted": {"shape": "a line", "distances_between_neighbours_ang": [2.61], "each_atom's_nearest_in_the_slab_ang": ["Se 2.28, Pt 2.54, Se 2.55", "Se 2.28, Pt 2.54, Se 2.55"], "heights_over_the_clean_slab's_highest_atom_but_H_ang": [0.48, 0.48], "slab_bonds_parted": {"Pt–Se": 3}, "largest_move_of_a_slab_atom_but_H_ang": 1.93, "bader_charge_e": 0.35, "atoms'_Hirshfeld_moments_muB": [0.0, 0.0], "moment_of_the_cell_muB": 0.0, "highest_filled_and_lowest_empty_level_on_the_mesh_from_the_vacuum_eV": [-5.07, -4.8], "distance_to_its_periodic_image_ang": 12.1, "atoms_from_its_middle_ang": ["Rh 0.65 1.13 0.00", "Rh -0.65 -1.13 0.00"], "nearest_slab_atoms_ang": ["Se -1.16 0.67 1.30", "Pt -0.46 2.50 -1.83", "Pt -2.39 -0.85 -1.83", "Se 1.43 3.53 -0.42", "Se -2.34 -3.00 -0.42", "Se 3.17 0.31 -0.41", "Se 1.32 -2.91 -0.41", "Pt 1.35 -0.78 -1.77", "Se 1.34 1.33 -3.10", "Se -0.49 -1.83 -3.10", "Pt 3.20 2.42 -1.81", "Pt -0.50 -3.99 -1.81"]}}, "states_in_HSE06+D3(BJ)": {"flat": {"moment_of_the_cell_muB": 2.0, "highest_filled_and_lowest_empty_level_on_the_mesh_from_the_vacuum_eV": [-5.09, -4.34]}, "heaped": {"moment_of_the_cell_muB": 4.0, "highest_filled_and_lowest_empty_level_on_the_mesh_from_the_vacuum_eV": [-4.7, -4.31]}, "clean slab": {"band_edges_from_the_vacuum_on_a_3x3_mesh_through_Gamma_eV": [-6.08, -4.12]}, "D3's_part_of_heaped_less_flat_which_can_jump_with_coordination_eV": 0.26}, "lone_adatom": {"binding_against_the_free_atom_eV": {"r²SCAN+rVV10": 3.01, "PBEsol": 3.91, "rev-vdW-DF2": 3.44, "HSE06+D3(BJ)": 2.52}, "in_r²SCAN+rVV10": {"each_atom's_nearest_in_the_slab_ang": ["Se 2.29, Se 2.52, Se 2.52, Pt 2.61"], "heights_over_the_clean_slab's_highest_atom_but_H_ang": [1.06], "largest_move_of_a_slab_atom_but_H_ang": 0.54, "bader_charge_e": 0.16, "atoms'_Hirshfeld_moments_muB": [0.5], "moment_of_the_cell_muB": 1.0, "highest_filled_and_lowest_empty_level_on_the_mesh_from_the_vacuum_eV": [-5.01, -4.84]}}, "free_atom's_unpaired_electrons": {"r²SCAN+rVV10": 3.0, "PBEsol": 3.0, "rev-vdW-DF2": 3.0, "HSE06+D3(BJ)": 3.0}, "bulk_metal_cohesive_energy_eV": {"r²SCAN+rVV10": 5.79, "PBEsol": 6.68, "rev-vdW-DF2": 6.11}, "clean_slab_in_r²SCAN+rVV10": {"band_edges_from_the_vacuum_on_a_3x3_mesh_through_Gamma_eV": [-5.95, -4.36]}, "notes_on_the_results": {"doubts": ["With 2 Rh a reacted structure lies lower in r²SCAN+rVV10, so the intact ones that the energies use are only metastable."]}, "run_times": ["relaxations with a learned potential, and not DFT, 5 runs (49 to 50 atoms): 1 to 15 s each on one shared H100.", "search for a cluster's structures on the learned potential PET-MAD-S v1.6.0, 2 runs (49 to 50 atoms): 167 to 203 s each on 8 vCPUs (AMD EPYC, Intel Xeon).", "search for a cluster's structures on the learned potential PET-OMat-S v1.0.0, 2 runs (49 to 50 atoms): 127 to 188 s each on 8 vCPUs (AMD EPYC, Intel Xeon).", "r²SCAN+rVV10 points of a first look at a cluster, in the DFT code, 13 runs (49 to 50 atoms): 202 to 1,696 s each on 8 vCPUs (AMD EPYC, AMD EPYC 9755, Intel Xeon).", "r²SCAN+rVV10 points of a first look at a cluster (first steps chosen on PET-MAD-S v1.6.0, corrected to them), in the DFT code, 3 runs (49 to 50 atoms): 311 to 521 s each on 8 vCPUs (AMD EPYC, AMD EPYC 9755).", "r²SCAN+rVV10 points of a first look at a cluster (first steps chosen on PET-OMat-S v1.0.0, corrected to them), in the DFT code, 4 runs (49 to 50 atoms): 166 to 1,140 s each on 8 vCPUs (AMD EPYC, Intel Xeon).", "r²SCAN+rVV10 points that relax a cluster (first steps chosen on PET-OMat-S v1.0.0, corrected to them), in the DFT code, 2 runs (50 atoms): 108 to 258 s each on 8 vCPUs (Intel Xeon).", "r²SCAN+rVV10 points that relax a cluster, in the DFT code, 5 runs (49 to 50 atoms): 87 to 416 s each on 8 vCPUs (AMD EPYC, AMD EPYC 9755, Intel Xeon).", "r²SCAN+rVV10 points that relax a cluster, with the search for lower states (first steps chosen on PET-OMat-S v1.0.0, corrected to them), in the DFT code, 2 runs (50 atoms): 1,454 to 1,549 s each on 16 vCPUs (AMD EPYC, Intel Xeon).", "r²SCAN+rVV10 points that relax a cluster, with the search for lower states, in the DFT code, 4 runs (49 to 50 atoms): 684 to 1,085 s each on 16 vCPUs (AMD EPYC, AMD EPYC 9R45, Intel Xeon).", "PBEsol points that relax a cluster, with the search for lower states, in the DFT code, 3 runs (49 to 50 atoms): 196 to 865 s each on 16 vCPUs (AMD EPYC, Intel Xeon).", "rev-vdW-DF2 points that relax a cluster, with the search for lower states, in the DFT code, 3 runs (49 to 50 atoms): 187 to 1,700 s each on 16 vCPUs (AMD EPYC, AMD EPYC 9755).", "HSE06+D3(BJ) single point of a cluster on its slab, with the search for lower states, in the DFT code, 3 runs (49 to 50 atoms): 1,165 to 3,604 s each on 32 vCPUs (AMD EPYC, AMD EPYC 9755, Intel Xeon).", "r²SCAN+rVV10 single points of a cluster lifted off its slab, with the search for lower states, in the DFT code, 2 runs (2 atoms): 400 to 1,310 s each on 8 vCPUs (AMD EPYC 9755, Intel Xeon).", "PBEsol points that relax a cluster, with the search for lower states (first steps chosen on PET-OMat-S v1.0.0, corrected to them), in the DFT code (50 atoms): 779 s on 16 vCPUs (Intel Xeon).", "rev-vdW-DF2 points that relax a cluster, with the search for lower states (first steps chosen on PET-OMat-S v1.0.0, corrected to them), in the DFT code (50 atoms): 1,538 s on 16 vCPUs (Intel Xeon).", "r²SCAN+rVV10 scan of a sheet's lattice constant in the DFT code (3 atoms): 21 s on 8 vCPUs (AMD EPYC).", "r²SCAN+rVV10 relaxation of a clean slab (48 atoms): 205 s on 16 vCPUs (AMD EPYC).", "test of whether clusters break a slab's bonds, on the learned potential PET-MAD-S v1.6.0 (52 atoms): 135 s on 4 vCPUs (AMD EPYC).", "test of whether clusters break a slab's bonds, on the learned potential PET-OMat-S v1.0.0 (52 atoms): 72 s on 4 vCPUs (AMD EPYC).", "drawing of a cluster's random starts, 14 runs (49 to 54 atoms): 2 to 3 s each on 4 vCPUs (AMD EPYC, Intel Xeon).", "PBEsol scan of a sheet's lattice constant in the DFT code (3 atoms): 13 s on 8 vCPUs (AMD EPYC).", "PBEsol relaxation of a clean slab, 2 runs (48 atoms): 14 to 170 s each on 16 vCPUs (AMD EPYC, Intel Xeon).", "rev-vdW-DF2 scan of a sheet's lattice constant in the DFT code (3 atoms): 20 s on 8 vCPUs (AMD EPYC).", "rev-vdW-DF2 relaxation of a clean slab, 2 runs (48 atoms): 17 to 191 s each on 16 vCPUs (AMD EPYC, Intel Xeon).", "r²SCAN+rVV10 points that relax a cluster, with the search for lower states, in the DFT code (49 atoms): 26 s on one H100.", "PBEsol points that relax a cluster, with the search for lower states, in the DFT code (49 atoms): 21 s on one H100.", "rev-vdW-DF2 points that relax a cluster, with the search for lower states, in the DFT code (49 atoms): 20 s on one H100.", "HSE06+D3(BJ) single point of a cluster on its slab, with the search for lower states, in the DFT code (49 atoms): 57 s on one H100.", "r²SCAN+rVV10 single point of a clean slab, with the search for lower states, in the DFT code (48 atoms): 186 s on 16 vCPUs (AMD EPYC).", "r²SCAN+rVV10 states of a free atom in the DFT code (1 atoms): 56 s on 8 vCPUs (AMD EPYC).", "r²SCAN+rVV10 relaxation of a bulk metal in the DFT code (1 atoms): 12 s on 8 vCPUs (AMD EPYC).", "r²SCAN+rVV10 single point of a clean slab, for its band edges, in the DFT code (48 atoms): 9 s on one H200.", "PBEsol single point of a clean slab, with the search for lower states, in the DFT code (48 atoms): 60 s on 16 vCPUs (AMD EPYC).", "PBEsol states of a free atom in the DFT code (1 atoms): 15 s on 8 vCPUs (AMD EPYC).", "PBEsol relaxation of a bulk metal in the DFT code (1 atoms): 8 s on 8 vCPUs (AMD EPYC).", "rev-vdW-DF2 single point of a clean slab, with the search for lower states, in the DFT code (48 atoms): 66 s on 16 vCPUs (AMD EPYC).", "rev-vdW-DF2 states of a free atom in the DFT code (1 atoms): 26 s on 8 vCPUs (AMD EPYC).", "rev-vdW-DF2 relaxation of a bulk metal in the DFT code (1 atoms): 8 s on 8 vCPUs (AMD EPYC).", "HSE06+D3(BJ) single point of a clean slab, with the search for lower states, in the DFT code (48 atoms): 43 s on one H200.", "HSE06+D3(BJ) states of a free atom in the DFT code (1 atoms): 34 s on 8 vCPUs (AMD EPYC).", "HSE06+D3(BJ) single point of a clean slab, for its band edges, in the DFT code (48 atoms): 16 s on one H200."]}